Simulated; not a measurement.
{"subject": "Diffusion of B as an interstitial along the Σ3 (112)[1-10] symmetric tilt boundary of NiAl (CsCl type)", "series": ["Interstitials diffusing along the Σ3 (112)[1-10] symmetric tilt boundary of NiAl (CsCl type), in which the moving element changes", "Diffusion of B as an interstitial along grain boundaries of NiAl (CsCl type), in which the boundary changes"], "method": "Plane-wave PAW r²SCAN, at a cutoff of 480 eV, with no spin–orbit coupling, zero-point energy, tunnelling or entropy. The periodic cell has 176 sites and one defect, 9.5 Å from its images. Its size is fixed, as are the atoms at its second boundary, 13.0 Å away. The perfect crystal's cell has 128 sites, and meshes that are about as dense. A learned potential proposed the defect's forms and the hops between them, some of several atoms at once, within about 4.5 Å of the boundary. An optimiser of ours then relaxed on r²SCAN's forces the forms that might be lowest, and the forms and saddles of the lowest routes, aiming at 0.03 eV/Å, on 5 k-points and with a Gaussian smearing of 0.25 eV. Those runs had no spin. Hops in which atoms pass from site to site in a ring round the cell, or that take an antisite about half its width from the rest of the defect, were left out. Each relaxed hop was traced from end to end, in steps that move no atom by more than about 1 Å, so a short one may have no points but its ends and its top. No frequencies were calculated. Each energy is a single point on 29 k-points, with a search for lower electronic states, extrapolated from a smearing of 0.15 eV. There the program solves a few k-points and interpolates to the rest, and the search's trials take a coarser mesh. The other methods are such single points on r²SCAN's deciding structures, on 29 k-points, scaled to their own volume of NiAl: PBEsol (360 eV, lengths × 0.9993) and RPBE (360 eV, lengths × 1.0186). Lengths, charges and moments are r²SCAN's. A route is a chain of hops that carries B on without end, at least partly along the named direction, and its migration barrier is its highest point over that defect's lowest form. Each migration barrier counts from the lowest state in its own cell, so where the boundary binds the mover it can have a higher one than the crystal and still carry more.", "known_errors": "In random cases without a gap, a second search, twice as hard and on another potential, changed the easiest direction's value by 0.03 eV on average (2% of the mean value), and by over 0.1 eV in 4 of 32, and the other direction's by 0.02 eV on average (1% of the mean value), and by over 0.1 eV in 3 of 32. In tests, mostly of metals' grain boundaries, a new search in a cell of about twice the area changed the easiest direction's value by 0.15 eV on average (8% of the mean value), and by over 0.1 eV in 7 of 12, and the other direction's by 0.13 eV on average (6% of the mean value), and by over 0.1 eV in 3 of 11. One ordered boundary or interface at 0 K isn't a real one, which is more disordered and has many routes.", "lab_check": "Too few measurements could be compared to pass or fail our migration barriers in conducting compounds. The mean error of r²SCAN was 1.56 eV for 3 loosely measured activation energies of guests in films of TiN (205% of their size, with all of ours too high). Such measurements disagree widely, and a film may have open gaps between its grains.", "clean_boundary": {"method": "r²SCAN", "crystal": "CsCl type", "sigma": 3, "disorientation_deg": 60.0, "energy_J_m2": 0.427, "excess_volume_A": 0.12, "roomiest_hole_radius_A": 1.81, "roomiest_hole_radius_in_the_bulk_A": 1.6, "repeat_in_coincidence_cells": 1, "found_by": "A search of 1,011 trials on interatomic potentials, ranked by the learned PET-MAD, varied the grains' slide, the boundary's number of atoms and its repeat, at the crystal's composition. r²SCAN relaxed the lowest candidates, and this is the lowest of those that ended soundly, or the simplest that ties with it."}, "in_the_perfect_crystal": [{"defect": "B as an interstitial", "searched": {"PET-MAD": {"starts": 27, "forms": 3, "paths": 52}, "r²SCAN": {"forms": 3, "paths": 4, "further_tops_looked_at": 18}}, "forms": [{"form": "A", "B": {"neighbours_A": {"Ni": [1.79, 1.79], "Al": [2.13, 2.13, 2.13, 2.14]}, "next_atom_beyond_those_A": 3.2, "Voronoi_volume_A3": 8.1, "Bader_charge_e": -1.79}, "over_the_lowest_form_eV": {"r²SCAN": 0.0}}, {"form": "B", "B": {"neighbours_A": {"Ni": [1.86, 1.86], "Al": [2.04, 2.04]}, "next_atom_beyond_those_A": 2.37, "Voronoi_volume_A3": 8.1}, "over_the_lowest_form_eV": {"r²SCAN": 0.11}}], "main_hops": [{"hop": 1, "between_forms": ["B", "A"], "atoms_that_move_A": [["B", 0.58]], "B_at_the_top": {"neighbours_A": {"Ni": [1.86, 1.86], "Al": [2.04, 2.04]}, "next_atom_beyond_those_A": 2.37, "Voronoi_volume_A3": 8.1}, "top": "Its higher end, as no barrier was found between the two.", "top_over_its_two_ends_eV": {"r²SCAN": [0.0, 0.11]}, "top_over_the_lowest_form_eV": {"r²SCAN": 0.11}}, {"hop": 2, "between_forms": ["A", "B"], "atoms_that_move_A": [["B", 2.92]], "B_at_the_top": {"neighbours_A": {"Ni": [1.92, 1.93, 2.0, 2.0], "Al": [1.95, 1.95]}, "next_atom_beyond_those_A": 2.98, "Voronoi_volume_A3": 7.5}, "top_over_its_two_ends_eV": {"r²SCAN": [0.26, 0.15]}, "top_over_the_lowest_form_eV": {"r²SCAN": 0.26}}], "lowest_route_in_any_direction": {"hops_in_a_repeat": 2, "repeat_A": 2.86, "highest_hop": 2, "migration_barrier_eV": {"r²SCAN": 0.26, "PBEsol": 0.15, "RPBE": 0.17}}}], "at_the_boundary": [{"defect": "B as an interstitial", "searched": {"PET-MAD": {"starts": 82, "forms": 25, "paths": 474}, "r²SCAN": {"forms": 7, "paths": 5, "further_tops_looked_at": 40}}, "forms": [{"form": "A", "B": {"height_A": 0.0, "neighbours_A": {"Ni": [1.88, 1.88, 1.94]}, "next_atom_beyond_those_A": 2.14, "Voronoi_volume_A3": 8.1}, "over_the_lowest_form_eV": {"r²SCAN": 0.0}}, {"form": "B", "B": {"height_A": 0.11, "neighbours_A": {"Ni": [1.95, 1.98, 2.23, 2.42], "Al": [2.02, 2.02, 2.07]}, "next_atom_beyond_those_A": 2.61, "Voronoi_volume_A3": 8.0}, "over_the_lowest_form_eV": {"r²SCAN": 1.02}}, {"form": "C", "B": {"height_A": 1.11, "neighbours_A": {"Ni": [1.9, 1.95, 1.95, 1.96], "Al": [1.98, 1.98]}, "next_atom_beyond_those_A": 3.17, "Voronoi_volume_A3": 7.5}, "over_the_lowest_form_eV": {"r²SCAN": 1.5}}, {"form": "D", "B": {"height_A": 1.06, "neighbours_A": {"Ni": [1.84, 1.88, 2.18], "Al": [2.07, 2.07, 2.34, 2.38]}, "next_atom_beyond_those_A": 2.82, "Voronoi_volume_A3": 8.3}, "over_the_lowest_form_eV": {"r²SCAN": 1.65}}], "main_hops": [{"hop": 1, "between_forms": ["A", "A"], "atoms_that_move_A": [["B", 1.01]], "B_at_the_top": {"height_A": 0.0, "neighbours_A": {"Ni": [1.86, 1.86, 2.12, 2.12], "Al": [2.07, 2.07]}, "next_atom_beyond_those_A": 2.77, "Voronoi_volume_A3": 8.1}, "top_over_its_two_ends_eV": {"r²SCAN": [0.18, 0.18]}, "top_over_the_lowest_form_eV": {"r²SCAN": 0.18}}, {"hop": 2, "between_forms": ["A", "C"], "atoms_that_move_A": [["B", 2.07]], "B_at_the_top": {"height_A": 1.11, "neighbours_A": {"Ni": [1.9, 1.95, 1.95, 1.96], "Al": [1.98, 1.98]}, "next_atom_beyond_those_A": 3.17, "Voronoi_volume_A3": 7.5}, "top": "Its higher end, as no barrier was found between the two.", "top_over_its_two_ends_eV": {"r²SCAN": [1.5, 0.0]}, "top_over_the_lowest_form_eV": {"r²SCAN": 1.5}}, {"hop": 3, "between_forms": ["D", "A"], "atoms_that_move_A": [["B", 2.43]], "B_at_the_top": {"height_A": 1.1, "neighbours_A": {"Ni": [1.82, 1.85]}, "next_atom_beyond_those_A": 2.08, "Voronoi_volume_A3": 8.4}, "top_over_its_two_ends_eV": {"r²SCAN": [0.02, 1.67]}, "top_over_the_lowest_form_eV": {"r²SCAN": 1.67}}, {"hop": 4, "between_forms": ["A", "B"], "atoms_that_move_A": [["B", 2.54]], "B_at_the_top": {"height_A": 0.0, "neighbours_A": {"Ni": [1.77, 1.77]}, "next_atom_beyond_those_A": 2.22, "Voronoi_volume_A3": 9.4}, "top_over_its_two_ends_eV": {"r²SCAN": [1.77, 0.75]}, "top_over_the_lowest_form_eV": {"r²SCAN": 1.77}}, {"hop": 5, "between_forms": ["D", "B"], "atoms_that_move_A": [["B", 1.64]], "B_at_the_top": {"height_A": 0.71, "neighbours_A": {"Ni": [1.9, 1.94, 1.98], "Al": [1.98, 2.0, 2.27]}, "next_atom_beyond_those_A": 2.89, "Voronoi_volume_A3": 8.1}, "top_over_its_two_ends_eV": {"r²SCAN": [0.16, 0.79]}, "top_over_the_lowest_form_eV": {"r²SCAN": 1.81}}], "lowest_route_along_[1-10]": {"hops_in_a_repeat": 3, "repeat_A": {"[1-10]": 4.05, "[11-1]": 0.0}, "highest_hop": 2, "migration_barrier_eV": {"r²SCAN": 1.5, "PBEsol": 1.47, "RPBE": 1.3}}, "lowest_route_along_[11-1]": {"hops_in_a_repeat": 4, "repeat_A": {"[1-10]": 0.0, "[11-1]": 4.96}, "highest_hop": 5, "migration_barrier_eV": {"r²SCAN": 1.81, "PBEsol": 1.75, "RPBE": 1.59}}}], "result": {"in the perfect crystal": {"migration_barrier_eV": {"r²SCAN": 0.26, "PBEsol": 0.15, "RPBE": 0.17}}, "along [1-10]": {"migration_barrier_eV": {"r²SCAN": 1.5, "PBEsol": 1.47, "RPBE": 1.3}}, "along [11-1]": {"migration_barrier_eV": {"r²SCAN": 1.81, "PBEsol": 1.75, "RPBE": 1.59}}, "segregation_energy_eV_negative_if_bound": {"r²SCAN": -1.83, "PBEsol": -1.82, "RPBE": -1.6}, "easiest_top_over_the_lowest_state_in_the_perfect_crystal_eV": {"r²SCAN": -0.33, "PBEsol": -0.35, "RPBE": -0.3}, "easiest_direction_less_the_perfect_crystal_eV": {"r²SCAN": 1.25, "PBEsol": 1.32, "RPBE": 1.13}, "agreement": "The methods agree on the sign. In r²SCAN, PBEsol and RPBE the migration barrier is higher along the boundary. They span 0.19 eV, or 14% of the largest.", "with_the_segregation_energy_counted": {"about": "That difference plus the segregation energy is the change in the activation energy of the flux that this defect carries, while it's dilute and in equilibrium with the perfect crystal. A strongly bound one soon fills its sites, and then gains less. Another defect may carry more.", "easiest_direction_less_the_perfect_crystal_eV": {"r²SCAN": -0.58, "PBEsol": -0.5, "RPBE": -0.48}, "agreement": "The methods agree on the sign. In r²SCAN, PBEsol and RPBE that flux has a lower activation energy along the boundary. They span 0.10 eV, or 17% of the largest."}, "log10_rates": {"about": "The common logarithm of (kT/h) exp(−E/kT), per second, with that migration barrier as E. The prefactor is assumed, and entropies and correlation are left out, so it may be off by a few powers of ten. It's for a defect that is already there.", "at_100_C": {"easiest direction": {"r²SCAN": -7.4, "PBEsol": -7.0, "RPBE": -4.7, "spread": 2.7}, "perfect crystal": {"r²SCAN": 9.4, "PBEsol": 10.9, "RPBE": 10.6, "spread": 1.5}}, "at_400_C": {"easiest direction": {"r²SCAN": 1.9, "PBEsol": 2.1, "RPBE": 3.4, "spread": 1.5}, "perfect crystal": {"r²SCAN": 11.2, "PBEsol": 12.0, "RPBE": 11.9, "spread": 0.8}}}}, "structures": {"of": "B as an interstitial, at the boundary, relaxed in r²SCAN", "cell_A": [[8.0999, 4.9602, 0.0], [-8.0999, 4.9602, 0.0], [0.0, 0.0, 25.9508]], "boundary_at_z_A": 12.98, "symbols": "Al Ni Ni Al Al Ni Al Ni Ni Al Al Ni Al Ni Ni Al Al Ni Al Ni Ni Al Al Ni Ni Al Al Ni Al Ni Ni Al Al Ni Ni Al Ni Al Al Ni Al Ni Al Ni Ni Al Ni Al Al Ni Al Ni Ni Al Al Ni Ni Al Ni Al Al Ni Ni Al Al Ni Al Ni Ni Al Al Ni Ni Al Ni Al Al Ni Al Ni Al Ni Ni Al Ni Al Al Ni Al Ni Ni Al Al Ni Ni Al Ni Al Al Ni Ni Al Al Ni Al Ni Ni Al Al Ni Ni Al Ni Al Al Ni Al Ni Al Ni Ni Al Ni Al Al Ni Al Ni Ni Al Al Ni Ni Al Ni Al Al Ni Ni Al Al Ni Al Ni Ni Al Al Ni Ni Al Ni Al Al Ni Al Ni Al Ni Ni Al Ni Al Al Ni Al Ni Ni Al Al Ni Ni Al Ni Al Al Ni B", "lowest_form_A": [[-1.01, 5.8, 0.0], [-1.01, 8.28, 0.0], [-3.04, 9.89, 1.26], [-3.04, 7.44, 1.31], [-3.04, 7.44, 24.64], [-3.04, 9.89, 24.69], [3.04, 0.83, 0.0], [3.04, 3.32, 0.0], [1.01, 4.93, 1.26], [1.01, 2.48, 1.31], [1.01, 2.48, 24.64], [1.01, 4.93, 24.69], [3.04, 5.8, 0.0], [3.04, 8.28, 0.0], [1.01, 9.89, 1.26], [1.01, 7.44, 1.31], [1.01, 7.44, 24.64], [1.01, 9.89, 24.69], [7.09, 5.8, 0.0], [7.09, 8.28, 0.0], [5.06, 9.89, 1.26], [5.06, 7.44, 1.31], [5.06, 7.44, 24.64], [5.06, 9.89, 24.69], [-1.01, 6.6, 2.35], [-1.01, 9.1, 2.38], [-3.04, 5.79, 3.55], [-3.04, 8.29, 3.57], [-1.01, 7.45, 4.71], [-1.01, 4.97, 4.73], [-3.04, 6.63, 5.87], [-3.04, 9.11, 5.89], [-1.01, 5.78, 7.05], [-1.02, 8.25, 7.05], [-3.04, 9.93, 8.2], [-3.04, 7.44, 8.22], [-1.01, 6.58, 9.37], [-1.01, 9.08, 9.34], [-3.04, 5.78, 10.58], [-3.03, 8.27, 10.57], [-1.02, 7.4, 11.66], [-1.01, 5.0, 11.7], [-3.1, 9.04, 12.98], [-3.02, 6.57, 12.97], [-1.01, 5.0, 14.25], [-1.02, 7.4, 14.3], [-3.03, 8.27, 15.38], [-3.04, 5.78, 15.38], [-1.01, 9.08, 16.61], [-1.01, 6.58, 16.58], [-3.04, 7.44, 17.73], [-3.04, 9.93, 17.75], [-1.02, 8.25, 18.9], [-1.01, 5.78, 18.9], [-3.04, 9.11, 20.06], [-3.04, 6.63, 20.08], [-1.01, 4.97, 21.22], [-1.01, 7.45, 21.24], [-3.04, 8.29, 22.38], [-3.04, 5.79, 22.4], [-1.01, 9.1, 23.57], [-1.01, 6.6, 23.6], [3.04, 1.65, 2.35], [3.04, 4.14, 2.38], [1.01, 0.83, 3.56], [1.01, 3.33, 3.58], [3.04, 2.49, 4.72], [3.04, 0.02, 4.73], [1.01, 1.68, 5.88], [1.01, 4.15, 5.9], [3.04, 0.84, 7.06], [3.04, 3.31, 7.08], [1.01, 4.97, 8.23], [1.01, 2.49, 8.25], [3.05, 1.67, 9.4], [3.04, 4.16, 9.39], [0.98, 0.85, 10.62], [1.04, 3.35, 10.61], [3.1, 2.52, 11.65], [3.03, 0.05, 11.72], [1.03, 4.21, 12.98], [1.25, 1.8, 12.97], [3.03, 0.05, 14.23], [3.1, 2.52, 14.3], [1.04, 3.35, 15.34], [0.98, 0.85, 15.33], [3.04, 4.16, 16.56], [3.05, 1.67, 16.56], [1.01, 2.49, 17.7], [1.01, 4.97, 17.72], [3.04, 3.31, 18.87], [3.04, 0.84, 18.89], [1.01, 4.15, 20.05], [1.01, 1.68, 20.07], [3.04, 0.02, 21.22], [3.04, 2.49, 21.23], [1.01, 3.33, 22.37], [1.01, 0.83, 22.39], [3.04, 4.14, 23.57], [3.04, 1.65, 23.6], [3.04, 6.61, 2.35], [3.04, 9.1, 2.38], [1.01, 5.79, 3.56], [1.01, 8.29, 3.58], [3.04, 7.46, 4.72], [3.04, 4.98, 4.72], [1.01, 6.64, 5.88], [1.01, 9.11, 5.91], [3.03, 5.8, 7.05], [3.03, 8.27, 7.09], [1.01, 9.94, 8.25], [1.01, 7.46, 8.24], [3.03, 6.63, 9.38], [3.03, 9.12, 9.41], [1.02, 5.81, 10.58], [1.0, 8.3, 10.62], [3.05, 7.47, 11.66], [3.04, 5.05, 11.71], [0.99, 9.14, 12.98], [1.03, 6.66, 12.97], [3.04, 5.04, 14.24], [3.05, 7.47, 14.29], [1.0, 8.3, 15.33], [1.02, 5.81, 15.37], [3.03, 9.12, 16.54], [3.03, 6.63, 16.57], [1.01, 7.46, 17.71], [1.01, 9.94, 17.7], [3.03, 8.27, 18.86], [3.03, 5.8, 18.9], [1.01, 9.11, 20.04], [1.01, 6.64, 20.07], [3.04, 4.98, 21.23], [3.04, 7.45, 21.23], [1.01, 8.29, 22.37], [1.01, 5.79, 22.4], [3.04, 9.1, 23.57], [3.04, 6.61, 23.6], [7.09, 6.61, 2.35], [7.09, 9.1, 2.38], [5.06, 5.79, 3.55], [5.06, 8.28, 3.58], [7.09, 7.45, 4.71], [7.09, 4.97, 4.72], [5.06, 6.64, 5.87], [5.06, 9.11, 5.9], [7.09, 5.79, 7.04], [7.09, 8.26, 7.06], [5.06, 9.92, 8.22], [5.07, 7.45, 8.23], [7.09, 6.6, 9.37], [7.1, 9.1, 9.39], [5.03, 5.81, 10.54], [5.06, 8.29, 10.6], [7.1, 7.52, 11.62], [6.91, 4.83, 11.62], [5.07, 9.07, 12.98], [5.18, 6.55, 12.97], [6.91, 4.83, 14.33], [7.1, 7.52, 14.34], [5.06, 8.29, 15.35], [5.03, 5.81, 15.41], [7.1, 9.1, 16.56], [7.09, 6.6, 16.58], [5.06, 7.45, 17.72], [5.06, 9.92, 17.73], [7.09, 8.26, 18.89], [7.09, 5.79, 18.9], [5.06, 9.11, 20.05], [5.06, 6.64, 20.08], [7.09, 4.97, 21.23], [7.09, 7.45, 21.24], [5.06, 8.28, 22.37], [5.06, 5.79, 22.4], [7.09, 9.1, 23.57], [7.09, 6.61, 23.6], [-0.5, 0.98, 12.97]], "top_of_the_easiest_route_A": [[-1.01, 5.8, 0.0], [-1.01, 8.28, 0.0], [-3.04, 9.89, 1.26], [-3.04, 7.44, 1.31], [-3.04, 7.44, 24.64], [-3.04, 9.89, 24.69], [3.04, 0.83, 0.0], [3.04, 3.32, 0.0], [1.01, 4.93, 1.26], [1.01, 2.48, 1.31], [1.01, 2.48, 24.64], [1.01, 4.93, 24.69], [3.04, 5.8, 0.0], [3.04, 8.28, 0.0], [1.01, 9.89, 1.26], [1.01, 7.44, 1.31], [1.01, 7.44, 24.64], [1.01, 9.89, 24.69], [7.09, 5.8, 0.0], [7.09, 8.28, 0.0], [5.06, 9.89, 1.26], [5.06, 7.44, 1.31], [5.06, 7.44, 24.64], [5.06, 9.89, 24.69], [-1.01, 6.62, 2.35], [-1.01, 9.11, 2.37], [-3.03, 5.83, 3.54], [-3.03, 8.33, 3.57], [-1.0, 7.5, 4.7], [-1.02, 5.03, 4.73], [-3.02, 6.72, 5.85], [-3.02, 9.19, 5.88], [-1.02, 5.9, 7.05], [-1.0, 8.37, 7.05], [-3.02, 10.05, 8.2], [-3.0, 7.57, 8.21], [-1.01, 6.72, 9.4], [-0.99, 9.22, 9.38], [-3.06, 5.86, 10.57], [-3.02, 8.36, 10.59], [-1.02, 7.49, 11.7], [-1.01, 5.05, 11.7], [-3.03, 9.07, 12.97], [-3.05, 6.58, 12.96], [-1.01, 4.87, 14.23], [-1.04, 7.29, 14.32], [-3.05, 8.2, 15.32], [-3.03, 5.7, 15.36], [-1.04, 9.0, 16.58], [-1.0, 6.5, 16.6], [-3.04, 7.36, 17.71], [-3.06, 9.84, 17.72], [-1.03, 8.18, 18.9], [-1.01, 5.71, 18.91], [-3.05, 9.05, 20.05], [-3.04, 6.58, 20.08], [-1.01, 4.93, 21.23], [-1.02, 7.4, 21.25], [-3.04, 8.26, 22.38], [-3.04, 5.76, 22.4], [-1.01, 9.08, 23.57], [-1.01, 6.59, 23.61], [3.04, 1.66, 2.34], [3.04, 4.16, 2.38], [1.01, 0.86, 3.53], [1.01, 3.35, 3.58], [3.05, 2.55, 4.69], [3.04, 0.07, 4.68], [1.01, 1.75, 5.82], [1.01, 4.23, 5.88], [3.05, 0.94, 7.0], [3.07, 3.42, 7.03], [1.01, 5.12, 8.21], [1.01, 2.66, 8.12], [3.1, 1.8, 9.29], [3.06, 4.26, 9.37], [1.01, 1.14, 10.18], [1.01, 3.53, 10.5], [3.02, 2.57, 11.62], [2.96, 0.11, 11.74], [1.01, 4.03, 12.95], [1.01, 1.54, 13.12], [3.05, -0.09, 14.29], [3.05, 2.36, 14.27], [1.01, 3.18, 15.32], [1.01, 0.7, 15.45], [3.03, 4.04, 16.54], [3.05, 1.55, 16.57], [1.01, 2.38, 17.71], [1.01, 4.84, 17.73], [3.03, 3.22, 18.86], [3.04, 0.75, 18.9], [1.01, 4.08, 20.06], [1.01, 1.6, 20.07], [3.04, -0.03, 21.22], [3.03, 2.44, 21.23], [1.01, 3.29, 22.38], [1.01, 0.8, 22.4], [3.04, 4.12, 23.58], [3.04, 1.63, 23.6], [3.03, 6.62, 2.35], [3.04, 9.11, 2.37], [1.01, 5.82, 3.56], [1.01, 8.31, 3.55], [3.03, 7.5, 4.7], [3.04, 5.03, 4.73], [1.01, 6.7, 5.89], [1.01, 9.17, 5.84], [3.04, 5.9, 7.05], [3.02, 8.37, 7.05], [1.01, 10.05, 8.06], [1.01, 7.58, 8.26], [3.04, 6.72, 9.4], [3.02, 9.22, 9.38], [1.01, 5.92, 10.58], [1.01, 8.44, 10.72], [3.04, 7.49, 11.7], [3.04, 5.05, 11.71], [1.01, 8.74, 13.37], [1.01, 6.44, 13.01], [3.03, 4.87, 14.24], [3.06, 7.3, 14.32], [1.01, 8.1, 15.56], [1.01, 5.64, 15.39], [3.06, 9.0, 16.58], [3.02, 6.5, 16.6], [1.01, 7.32, 17.8], [1.01, 9.81, 17.76], [3.05, 8.18, 18.9], [3.03, 5.71, 18.91], [1.01, 9.04, 20.07], [1.01, 6.56, 20.12], [3.03, 4.93, 21.24], [3.04, 7.4, 21.25], [1.01, 8.26, 22.38], [1.01, 5.76, 22.41], [3.04, 9.08, 23.57], [3.04, 6.59, 23.61], [7.08, 6.62, 2.34], [7.09, 9.12, 2.38], [5.06, 5.83, 3.54], [5.05, 8.33, 3.57], [7.08, 7.51, 4.7], [7.08, 5.03, 4.68], [5.05, 6.72, 5.85], [5.05, 9.19, 5.88], [7.08, 5.9, 7.0], [7.05, 8.38, 7.03], [5.04, 10.05, 8.2], [5.03, 7.57, 8.21], [7.02, 6.76, 9.29], [7.06, 9.22, 9.37], [5.08, 5.86, 10.58], [5.04, 8.36, 10.59], [7.1, 7.53, 11.62], [7.17, 5.07, 11.74], [5.05, 9.07, 12.97], [5.07, 6.58, 12.96], [7.07, 4.86, 14.3], [7.07, 7.32, 14.27], [5.07, 8.2, 15.32], [5.05, 5.7, 15.37], [7.09, 8.99, 16.54], [7.07, 6.51, 16.57], [5.06, 7.36, 17.71], [5.08, 9.84, 17.72], [7.09, 8.18, 18.86], [7.08, 5.71, 18.9], [5.07, 9.05, 20.05], [5.06, 6.58, 20.08], [7.08, 4.93, 21.23], [7.09, 7.4, 21.23], [5.07, 8.26, 22.37], [5.06, 5.76, 22.4], [7.09, 9.08, 23.58], [7.09, 6.59, 23.6], [1.02, 0.11, 11.87]]}, "run_times": ["search for forms and paths on the learned potential PET-MAD (177 atoms): 4,176 s on 16 vCPUs (AMD EPYC).", "r²SCAN relaxations of forms, paths and saddles in the DFT code, 50 runs (129 to 177 atoms): 88 to 4,039 s each on 8 vCPUs (AMD EPYC, AMD EPYC 9755, Intel Xeon).", "search for forms and paths on the learned potential PET-MAD, 24 runs (129 to 177 atoms): 3 to 1,681 s each on 8 vCPUs (AMD EPYC, Intel Xeon).", "r²SCAN single point, with a search for lower electronic states, in the DFT code, 11 runs (129 to 177 atoms): 34 to 59 s each on one H100.", "PBEsol stresses of the perfect crystal, for its lattice, in the DFT code (2 atoms): 5 s on 16 vCPUs (AMD EPYC).", "PBEsol single point, with a search for lower electronic states, in the DFT code, 6 runs (129 to 177 atoms): 19 to 25 s each on one H100.", "RPBE stresses of the perfect crystal, for its lattice, in the DFT code (2 atoms): 7 s on 16 vCPUs (AMD EPYC).", "RPBE single point, with a search for lower electronic states, in the DFT code, 7 runs (128 to 177 atoms): 17 to 25 s each on one H100.", "r²SCAN single point, with a search for lower electronic states, in the DFT code, 2 runs (128 to 176 atoms): 32 to 45 s each on one H200.", "PBEsol single point, with a search for lower electronic states, in the DFT code, 2 runs (128 to 176 atoms): 20 to 24 s each on one H200.", "RPBE single point, with a search for lower electronic states, in the DFT code (176 atoms): 21 s on one H200."]}